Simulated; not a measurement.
{"material": "F-43m AlSb(110) on F-43m InP(110)", "family": "junctions of semiconductors and insulators", "design": {"substrate": "InP", "film": "AlSb", "fit": 1}, "method": "One abrupt interface between two stoichiometric slabs in vacuum, at 0 K, with the film strained to the substrate. Indices are on the axes of each space group's standard setting. Each crystal was relaxed beforehand in r²SCAN+rVV10 in VASP. The learned potential PET-MAD ranked its faces and endings, and with D3 chose the arrangement, and but for magnetic metals and some other magnets set the film's thinning and inner displacements and each slab's far face, which DFT holds as they are. r²SCAN+rVV10 in our DFT code (PAW, 480 eV, dipole correction) relaxed up to 6 Å on each side of the interface, and the same atoms of each slab alone, for up to three pairs of endings. The values are those of the pair with the highest work of separation less the cost of its two cuts, which is the potential's less what the bare slabs gain in DFT. Band edges are those of the unstrained bulk crystals in HSE06, plus any spin–orbit shift from r²SCAN in VASP, lined up by the atoms' potentials in each slab's middle, and followed to the interface along any field there.", "check_against_measurements": {"summary": "The valence offsets were compared with published measurements on 103 pairs, whatever face was measured, and the conduction offsets on 40, many of them derived from measured gaps. They were 0.91 and 0.93 eV off (root mean square). Half of the valence offsets were within 0.38 eV, but 19 missed by over 1 eV, and the worst by 3.9 eV. Sorted afterwards, those with a face that is said to be made neutral by a partly filled plane, or with a warning of a field, did no better than predicting no change, and those with a gap of over 6 eV were about 1.2 eV off. The work and the dipole are unchecked. About a fifth of the library was added after this comparison: most of its magnets, ordered alloys and semimetals, every crystal of over 24 atoms, and those with Pr, Nd or a noble gas.", "properties": {"valence offset": {"bar": "missed, with a mean error in a change of 0.92 eV, against a bar of 0.35 and 1.76 for predicting no change", "least_change_taken_as_resolved": "0.95 eV"}, "conduction offset": {"bar": "missed, with a mean error in a change of 0.70 eV, against a bar of 0.35 and 1.42 for predicting no change", "least_change_taken_as_resolved": "0.95 eV"}}}, "known_limit": "Our DFT code often warns that a k-mesh, which is shifted off Γ, lacks the crystal's symmetry. For 107 bulk crystals with that warning, the HSE06 gaps were within 0.1 eV of VASP's. Its effect on the slabs is untested.", "warnings": ["Nothing tests how far the two crystals would react in time, or whether this interface could be grown. Other faces, endings or oxygen contents can give very different values."], "substrate": {"formula": "InP", "space_group": "F-43m", "lattice_lengths_A": [5.886, 5.886, 5.886], "face": "(110)", "cells_in_the_ending": 1, "outer_planes_before_relaxing": "InP, InP at 2.1 Å", "on_the_relaxed_bare_face": "each element's outermost atom lies at a depth of 0.0 Å for P and 0.7 Å for In", "hse06_gap_eV": 1.38, "r2scan_rvv10_gap_without_spin_orbit_coupling_eV": 1.06, "spin_orbit_coupling_included": true, "bare_ionisation_energy_eV": 5.62, "bare_electron_affinity_eV": 4.24}, "film": {"formula": "AlSb", "space_group": "F-43m", "lattice_lengths_A": [6.165, 6.165, 6.165], "face": "(110)", "cells_in_the_ending": 1, "outer_planes_before_relaxing": "AlSb, AlSb at 2.2 Å", "on_the_relaxed_bare_face": "each element's outermost atom lies at a depth of 0.0 Å for Sb and 0.9 Å for Al", "note": "The lattice lengths are the unstrained crystal's, and the bare levels the strained film's.", "hse06_gap_eV": 1.55, "r2scan_rvv10_gap_without_spin_orbit_coupling_eV": 1.45, "spin_orbit_coupling_included": true, "bare_ionisation_energy_eV": 4.85, "bare_electron_affinity_eV": 3.3}, "fit": "1 cell of AlSb(110) on 1 of InP(110), with [1-10] along [1-10], in 24.5 Å² and 44 atoms; the film is strained by −4.5% and −4.5% in the plane and +3.4% along its normal", "values": {"valence_offset_eV": 0.74, "conduction_offset_eV": 0.91, "work_of_separation_J_per_m2": 1.7, "shortest_distance_across_A": 2.35, "interface_dipole_eV": -0.03, "alignment": "staggered (type II), with the lower conduction edge in InP and the higher valence edge in AlSb"}, "standard_errors": {}, "definitions": {"valence_offset_eV": "The film's valence edge less the substrate's.", "conduction_offset_eV": "The film's conduction edge less the substrate's.", "work_of_separation_J_per_m2": "The energy to part the interface into two relaxed slabs, with the film still strained.", "shortest_distance_across_A": "The shortest distance between an atom of the substrate and one of the film.", "interface_dipole_eV": "How far joining raises the film's levels against the substrate's, from where a common vacuum level puts them."}, "search": ["the learned potential PET-MAD, with D3's dispersion, relaxed 32 placings, and has a work of separation of 1.69 J/m² for this one", "InP ends, before relaxing and in one cell of its face, in InP, InP at 2.1 Å", "AlSb ends, before relaxing and in one cell of its face, in AlSb, AlSb at 2.2 Å"], "other_endings": [], "bonding": "shortest distance across 2.35 Å (Al–P, the film's atom first); contacts within 1.17 times their covalent radii and 0.7 Å of both atoms' shortest: Al–P 4.1 per nm² at 2.35 Å, Sb–In 4.1 per nm² at 2.78 Å", "structure": {"cell_A": [[4.162, 0.0, 0.0], [0.0, 5.886, 0.0], [0.0, 0.0, 60.48]], "symbols": "In P In P In P In P In P In P In P In P In P In P In P Al Sb Al Sb Al Sb Al Sb Al Sb Al Sb Al Sb Al Sb Al Sb Al Sb Al Sb", "substrate_atoms": 22, "positions_from_the_learned_potential_A": [[4.16, 5.47, 7.93], [2.08, 4.23, 7.27], [2.08, 2.93, 9.49], [0.0, 1.47, 9.59], [0.0, 5.87, 11.68], [2.08, 4.38, 11.62], [2.08, 2.94, 13.73], [0.0, 1.47, 13.73], [0.0, 0.0, 15.81], [2.08, 4.41, 15.81], [2.08, 2.94, 17.89], [0.0, 1.47, 17.89], [0.0, 0.0, 19.97], [2.08, 4.41, 19.97], [2.08, 2.94, 22.05], [0.0, 1.47, 22.05], [4.16, 5.88, 24.11], [2.08, 4.41, 24.14], [2.08, 2.93, 26.22], [4.16, 1.46, 26.18], [4.16, 0.0, 28.26], [2.08, 4.42, 28.29], [2.07, 2.67, 52.33], [4.15, 1.4, 53.21], [4.16, 0.29, 50.78], [2.08, 4.6, 50.57], [2.08, 3.18, 48.35], [4.16, 1.62, 48.43], [4.16, 0.26, 46.15], [2.07, 4.59, 46.15], [2.08, 3.21, 43.89], [4.15, 1.65, 43.89], [4.16, 0.26, 41.64], [2.07, 4.59, 41.64], [2.08, 3.21, 39.39], [4.15, 1.65, 39.39], [4.16, 0.26, 37.14], [2.07, 4.59, 37.14], [2.07, 3.22, 34.86], [4.15, 1.67, 34.92], [4.16, 0.27, 32.69], [2.07, 4.6, 32.6], [2.07, 3.23, 30.32], [4.15, 1.68, 30.48]], "relaxed_positions_A": [[4.16, 5.47, 7.93], [2.08, 4.23, 7.27], [2.08, 2.93, 9.49], [0.0, 1.47, 9.59], [0.0, 5.87, 11.68], [2.08, 4.38, 11.62], [2.08, 2.94, 13.73], [0.0, 1.47, 13.73], [0.0, 0.0, 15.81], [2.08, 4.41, 15.81], [2.08, 2.94, 17.89], [0.0, 1.47, 17.89], [0.0, 0.0, 19.97], [2.08, 4.41, 19.97], [2.08, 2.94, 22.05], [0.0, 1.47, 22.05], [4.16, 5.87, 24.12], [2.08, 4.4, 24.14], [2.08, 2.93, 26.22], [4.16, 1.47, 26.18], [4.16, -0.0, 28.25], [2.08, 4.42, 28.3], [2.07, 2.67, 52.36], [4.15, 1.4, 53.24], [4.16, 0.3, 50.8], [2.08, 4.6, 50.6], [2.08, 3.18, 48.38], [4.16, 1.62, 48.46], [4.16, 0.27, 46.17], [2.07, 4.6, 46.17], [2.08, 3.21, 43.92], [4.15, 1.66, 43.92], [4.16, 0.27, 41.67], [2.07, 4.6, 41.67], [2.08, 3.21, 39.41], [4.15, 1.66, 39.41], [4.16, 0.27, 37.16], [2.07, 4.6, 37.16], [2.07, 3.23, 34.89], [4.15, 1.67, 34.93], [4.15, 0.27, 32.7], [2.07, 4.6, 32.62], [2.07, 3.23, 30.33], [4.15, 1.67, 30.47]], "largest_force_eV_per_A": 0.014}, "run_times": ["structure search with the learned potential PET-MAD and D3 (44 atoms): 68 s on 16 vCPUs (Intel Xeon).", "r²SCAN+rVV10 potentials and edges of a bulk crystal in our DFT code, 2 runs (2 atoms): 8 to 13 s each on 16 vCPUs (AMD EPYC, Intel Xeon).", "HSE06 band edges of a bulk crystal in our DFT code, 2 runs (2 atoms): 15 to 19 s each on 16 vCPUs (AMD EPYC, Intel Xeon).", "r²SCAN+rVV10 relaxation of a slab in our DFT code, 3 runs (22 to 44 atoms): 15 to 66 s each on 16 vCPUs (AMD EPYC).", "r²SCAN+rVV10 single point of a slab in our DFT code, 3 runs (22 to 44 atoms): 10 to 63 s each on 16 vCPUs (AMD EPYC, Intel Xeon)."]}